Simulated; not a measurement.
{"formula": "V6InGa", "space_group": "Pm-3", "property": "magnetic ground state among collinear orders", "method": {"name": "r²SCAN", "program": "dft", "known_error": "On metals of V to Ni other than oxides and halides in our tests, it told rightly whether a magnet has a net moment or is an antiferromagnet in 82 of 96, made strong magnets' net moments 14% too large on average, and gave moments to 13 of 22 that have no magnetic order. Its competing phases and elements may have used any of our builds. Put on one zero, their energies agreed within 0.13 meV per atom in nine of ten, but about one magnetic run in fifty ended in another state."}, "notes": ["The moments are spins alone, and a site's is that within a sphere whose radius is about 0.4 of its atom's shortest bond.", "Plain r²SCAN's moments in the antiferromagnetic metals that we tested were about right where the measured ones are large, but 1 to 2 μB too high where those are about 2 μB or less. Plain r²SCAN also gives moments, small or large, to many metals that have no magnetic order."], "caution": "Some of these results are doubtful; see the notes after them.", "structure": {"cell": {"a": 4.932}, "sites": [["V", "6f", 0.2573, 0, 0.5], ["In", "1a", 0, 0, 0], ["Ga", "1b", 0.5, 0.5, 0.5]], "relaxed_in": "r²SCAN", "starting_structure": "a guess, made by putting other elements into another crystal's structure, and relaxing or resizing it with learned potentials"}, "values": {"magnetic_order": "antiferromagnetic", "kind_of_order_is_decided_in_this_method": true, "net_moment_μB_per_formula_unit": 0.0, "site_moments_μB": {"V": [1.38, -1.38]}, "list_of_orders": [{"order": "the ground state's order (spins opposed in all of the V–V pairs at 2.39 Å and all at 2.54 Å)", "energy_meV_per_magnetic_atom": -71}, {"order": "spins opposed in 2/3 of the V–V pairs at 2.39 Å and 2/3 at 2.54 Å", "energy_meV_per_magnetic_atom": -49}, {"order": "spins opposed in all of the V–V pairs at 2.39 Å and none at 2.54 Å (0.8 μB on V)", "energy_meV_per_magnetic_atom": -6.6}, {"order": "parallel spins (0.7 μB on only 2/3 of the V)", "energy_meV_per_magnetic_atom": -2.4}, {"order": "parallel spins (0.5 μB on V)", "energy_meV_per_magnetic_atom": 0}]}, "ground_state": {"method": "r²SCAN", "program": "dft", "energy_above_hull_meV_per_atom": 65}, "notes_on_the_results": {"notes": ["By their coarse meshes of k-points, the list's energies can be several meV off.", "Spins are opposed in all of the V–V pairs at 2.39 Å and in all at 2.54 Å. The spins form alternating (111) layers, 1.5 Å apart.", "This is the lowest state found from 20 collinear starts. The list's distances and energies, per V, are from rougher runs with fewer k-points, on one structure close to the final one. With the two compared states relaxed and with the full k-points, this state lies 59 meV per V below parallel spins. The list leaves out further states, from −2.2 up.", "In its magnetic order, a distortion strains the crystal by up to 0.9% and shifts atoms by up to 0.05 Å, which is averaged out in the structure that is given."]}}